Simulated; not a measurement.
{"material": "amorphous Al₅₂Si₂₆Ta₁₅Ti₇ oxide", "family": "silicate, aluminate and oxynitride glasses", "design": {"Al": 52, "Mg": 0, "Sr": 0, "La": 0, "Y": 0, "Sc": 0, "Ta": 15, "Ti": 7, "nitrogen": 0}, "nominal_atomic_percent": {"Al": 18.47, "Si": 9.24, "Ta": 5.33, "Ti": 2.49, "O": 64.48}, "method": "One small cell of this glass, which a learned potential quenched from the melt. r²SCAN in the DFT code relaxed the atoms without spin, in a cell whose volume the potential had set, and HSE06 was run on the result. A gap lies between a cell's highest filled and lowest empty levels at Γ, so tail and defect states count. The formation energy is from the elements' crystals and O₂ and N₂ molecules, with no correction. The quench is many orders of magnitude faster than any real melt's, and the glass has no hydrogen or pores, so a deposited film may be denser or lighter. This composition may crystallise or unmix when it is really melted.", "check_against_measurements": "None of these values has been checked against measurements.", "atoms_in_the_cell": {"Al": 15, "O": 53, "Si": 7, "Ta": 5, "Ti": 2}, "shows_crystalline_order": false, "formation_energy_ev_per_atom": -3.029, "r2scan_gap_ev": 3.615, "hse06_gap_ev": 4.96, "relaxation": {"converged": true, "steps": 7, "energy_change_ev": -0.174, "largest_force_left_ev_per_angstrom": 0.052}, "structure_from_the_learned_potential": {"cubic_cell_side_angstrom": 10.369, "positions_angstrom": {"Al": [[1.914, 1.942, 10.186], [10.18, 2.585, 8.31], [9.417, 5.733, 3.859], [0.94, 5.437, 9.326], [3.509, 9.553, 9.688], [3.007, 10.001, 1.921], [1.384, 0.216, 4.769], [10.282, 6.71, 1.083], [7.491, 2.241, 1.684], [6.405, 5.025, 0.145], [4.767, 7.088, 5.576], [9.361, 8.468, 5.631], [2.134, 0.595, 7.393], [8.447, 7.115, 8.964], [7.72, 6.877, 1.618]], "O": [[2.253, 5.741, 8.161], [2.519, 8.539, 8.658], [1.124, 1.365, 8.624], [7.91, 9.186, 6.161], [4.538, 0.103, 2.467], [7.884, 6.475, 7.453], [9.018, 2.612, 2.368], [2.974, 3.252, 9.612], [6.683, 8.29, 1.673], [8.182, 5.234, 4.98], [1.911, 9.784, 3.268], [6.264, 5.605, 1.845], [3.035, 7.066, 5.799], [10.05, 0.18, 2.12], [10.178, 9.77, 4.719], [2.752, 0.448, 0.344], [1.159, 7.432, 2.322], [3.703, 0.526, 8.222], [1.062, 2.292, 1.259], [7.328, 3.973, 8.149], [5.336, 6.931, 3.96], [0.419, 4.701, 4.205], [0.324, 3.877, 9.296], [5.298, 5.529, 6.345], [5.23, 9.412, 9.802], [0.055, 7.637, 6.809], [5.367, 8.531, 6.26], [6.462, 3.312, 5.705], [2.791, 4.019, 5.604], [6.245, 2.097, 2.834], [3.664, 6.145, 2.068], [7.43, 0.747, 0.782], [5.977, 0.623, 6.832], [8.687, 1.886, 8.842], [1.629, 6.008, 0.505], [9.489, 7.489, 4.147], [4.367, 1.723, 4.563], [1.918, 1.517, 5.913], [10.035, 6.651, 9.612], [7.169, 3.4, 0.286], [9.248, 8.117, 1.502], [0.747, 1.88, 3.845], [3.094, 8.453, 0.926], [8.035, 8.787, 9.275], [4.71, 4.407, 3.621], [5.953, 1.843, 9.068], [4.998, 5.034, 9.48], [4.384, 2.872, 7.294], [6.303, 10.279, 4.401], [10.266, 3.182, 6.636], [9.106, 5.756, 2.106], [7.524, 6.329, 10.25], [1.9, 9.551, 6.334]], "Si": [[5.406, 0.925, 3.516], [7.35, 2.683, 9.136], [5.013, 5.818, 2.884], [5.027, 1.425, 7.826], [2.503, 7.029, 1.45], [0.004, 1.776, 2.327], [6.416, 9.689, 5.921]], "Ta": [[7.165, 5.016, 6.515], [1.9, 7.709, 7.103], [1.083, 3.295, 5.224], [6.896, 9.441, 0.23], [4.658, 3.446, 5.229]], "Ti": [[3.67, 4.386, 8.497], [10.315, 8.927, 2.935]]}}, "structure_relaxed_by_dft": {"cubic_cell_side_angstrom": 10.369, "positions_angstrom": {"Al": [[1.913, 1.934, 10.169], [10.171, 2.595, 8.323], [9.361, 5.736, 3.858], [0.963, 5.416, 9.337], [3.523, 9.546, 9.665], [3.041, 10.003, 1.912], [1.398, 0.208, 4.769], [10.3, 6.707, 1.093], [7.499, 2.229, 1.695], [6.373, 5.018, 0.133], [4.781, 7.113, 5.586], [9.359, 8.457, 5.615], [2.119, 0.592, 7.377], [8.459, 7.092, 8.958], [7.727, 6.888, 1.584]], "O": [[2.247, 5.751, 8.142], [2.477, 8.551, 8.681], [1.108, 1.362, 8.619], [7.936, 9.201, 6.197], [4.58, 0.102, 2.444], [7.944, 6.447, 7.428], [9.034, 2.637, 2.337], [2.95, 3.264, 9.553], [6.688, 8.301, 1.608], [8.071, 5.255, 4.936], [1.929, 9.81, 3.247], [6.244, 5.614, 1.849], [3.042, 7.074, 5.796], [10.039, 0.195, 2.151], [10.215, 9.73, 4.699], [2.78, 0.452, 0.331], [1.163, 7.434, 2.333], [3.691, 0.537, 8.204], [1.081, 2.271, 1.258], [7.251, 3.99, 8.181], [5.361, 6.965, 3.967], [0.364, 4.729, 4.263], [0.309, 3.864, 9.339], [5.298, 5.547, 6.363], [5.239, 9.43, 9.757], [0.094, 7.628, 6.762], [5.385, 8.538, 6.291], [6.438, 3.304, 5.7], [2.768, 4.002, 5.652], [6.279, 2.098, 2.88], [3.66, 6.148, 2.107], [7.461, 0.743, 0.786], [5.99, 0.628, 6.836], [8.662, 1.909, 8.826], [1.646, 6.015, 0.515], [9.405, 7.496, 4.126], [4.364, 1.697, 4.543], [1.87, 1.508, 5.915], [10.049, 6.629, 9.619], [7.142, 3.392, 0.297], [9.26, 8.115, 1.498], [0.741, 1.902, 3.846], [3.119, 8.445, 0.944], [8.057, 8.76, 9.289], [4.722, 4.431, 3.675], [5.944, 1.82, 9.09], [4.952, 5.052, 9.476], [4.406, 2.865, 7.292], [6.312, 10.246, 4.406], [10.27, 3.222, 6.661], [9.091, 5.748, 2.094], [7.52, 6.295, 10.234], [1.944, 9.525, 6.331]], "Si": [[5.438, 0.902, 3.519], [7.322, 2.686, 9.144], [5.019, 5.833, 2.918], [5.033, 1.408, 7.833], [2.511, 7.031, 1.472], [0.011, 1.792, 2.335], [6.439, 9.695, 5.936]], "Ta": [[7.143, 5.012, 6.519], [1.922, 7.693, 7.111], [1.064, 3.312, 5.234], [6.903, 9.459, 0.19], [4.655, 3.401, 5.238]], "Ti": [[3.684, 4.373, 8.452], [10.326, 8.943, 2.906]]}}, "run_times": ["a learned potential's quench at 7 K/ps in LAMMPS, 4 melts to a run, 4 runs (397 to 403 atoms): 2,695 to 2,879 s each on 4 vCPUs (Intel Xeon).", "a learned potential's quench of 6 small cells in LAMMPS (76 atoms): 189 s on 4 vCPUs (AMD EPYC).", "r²SCAN relaxation, 6 runs (76 to 82 atoms): 29 to 122 s each on 16 vCPUs (AMD EPYC, Intel Xeon).", "r²SCAN single point, 6 runs (76 to 82 atoms): 7 to 14 s each on 16 vCPUs (AMD EPYC, Intel Xeon).", "HSE06 single point, 6 runs (76 to 82 atoms): 14 to 43 s each on 16 vCPUs (AMD EPYC, Intel Xeon)."]}